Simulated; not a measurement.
{"material": "I4/m Hf₅Te₄(110) on P6₃/mmc LiNbO₂(0001)", "family": "metals on semiconductors and insulators", "design": {"substrate": "LiNbO2", "film": "Hf5Te4", "fit": 1}, "method": "One abrupt interface between two stoichiometric slabs in vacuum, at 0 K, with the film strained to the substrate. Indices are on the axes of each space group's standard setting. Each crystal was relaxed beforehand in r²SCAN+rVV10 in VASP. The learned potential PET-MAD ranked its faces and endings, and with D3 chose the arrangement, and but for magnetic metals and some other magnets set the film's thinning and inner displacements and each slab's far face, which DFT holds as they are. r²SCAN+rVV10 in our DFT code (PAW, 480 eV, dipole correction) relaxed up to 6 Å on each side of the interface, and the same atoms of each slab alone, for up to three pairs of endings. The values are those of the pair with the highest work of separation less the cost of its two cuts, which is the potential's less what the bare slabs gain in DFT. Band edges are those of the unstrained bulk crystals in HSE06, plus any spin–orbit shift from r²SCAN in VASP, lined up by the atoms' potentials in each slab's middle, and followed to the interface along any field there.", "check_against_measurements": {"summary": "The barriers were compared with published measurements on 249 pairs, whatever face was measured and with a pair's two barriers related by its measured gap, and were 0.45 eV off for electrons and 0.53 for holes (root mean square), with the largest misses on wide gaps. Their differences between two substrates under one metal beat predicting none, though for electrons only narrowly without the gaps of over 5 eV, but those between two metals on one substrate didn't: they were 0.44 eV off against 0.38, though 70% of those measured at 0.2 eV or more had the right sign. The works were compared with those of 62 pairs, mostly from liquid drops on ceramics or glass and then raised by 28% (the median by which the solid metals' calculated surface energies exceed their liquids' measured surface tensions), and were 0.76 J/m² too high on average, most of all on nitrides, SiC and diamond, and their differences were worse than predicting none (1.04 against 0.54 J/m²). The dipole is unchecked. Where two metals' barriers were calculated to differ by 0.65 eV or more, the measured difference was typically a third of that, so a ranking of metals is the calculation's, and may not hold in real contacts. The 25 electron barriers that were calculated at 0.6 eV or less, with 1.5 eV or more for holes, were 0.5 eV too low on average. About a fifth of the library was added after this comparison: most of its magnets, ordered alloys and semimetals, every crystal of over 24 atoms, and those with Pr, Nd or a noble gas. Eleven electron barriers with those metals, seven of them Cr's, were then 0.77 eV off, or 0.43 without Cr on BN, which was 2.2 eV too low. Three more were stopped unfinished.", "properties": {"electron barrier": {"bar": "missed, with an error in a change of substrate of 0.63 eV, against a bar of 0.40 and 1.31 for predicting no change", "least_change_taken_as_resolved": "0.65 eV"}, "hole barrier": {"bar": "missed, with an error in a change of substrate of 0.80 eV, against a bar of 0.40 and 1.71 for predicting no change", "least_change_taken_as_resolved": "0.8 eV"}}, "failed": {"a barrier's change between two metals on one substrate": "an error of 0.44 eV, against a bar of 0.40 and 0.38 for predicting no change", "work of separation": "an error in a change of 1.04 J/m², against a bar of 0.45 and 0.54 for predicting no change"}}, "known_limit": "Against measurements of liquid metals on crystals with a gap, this method's works of separation did worse than predicting no change. They are those of ideal, clean faces, and can be many times the measured ones, above all on diamond, SiC and nitrides.", "warnings": ["Nothing tests how far the two crystals would react in time, or whether this interface could be grown. Other faces, endings or oxygen contents can give very different values."], "caution": "Some of these results are doubtful; see the notes after them.", "substrate": {"formula": "LiNbO2", "space_group": "P6_3/mmc", "lattice_lengths_A": [2.896, 2.896, 10.366], "face": "(0001)", "cells_in_the_ending": 2, "outer_planes_before_relaxing": "Li, O₂ at 1.3 Å, Nb₂ at 2.6 Å", "on_the_relaxed_bare_face": "each element's outermost atom lies at a depth of 0.0 Å for Li, 0.9 Å for O and 2.2 Å for Nb", "hse06_gap_eV": 2.36, "r2scan_rvv10_gap_without_spin_orbit_coupling_eV": 1.85, "spin_orbit_coupling_included": true, "bare_ionisation_energy_eV": 1.73, "bare_electron_affinity_eV": -0.63}, "film": {"formula": "Hf5Te4", "space_group": "I4/m", "lattice_lengths_A": [10.664, 10.664, 3.773], "face": "(110)", "cells_in_the_ending": 1, "outer_planes_before_relaxing": "HfTe, Te at 0.8 Å, Hf at 2.1 Å, Hf at 2.5 Å", "on_the_relaxed_bare_face": "each element's outermost atom lies at a depth of 0.0 Å for Te and 0.4 Å for Hf", "note": "The lattice lengths are the unstrained crystal's, and the bare levels the strained film's.", "bare_work_function_eV": 3.53}, "fit": "3 cells of Hf₅Te₄(110) on 12 of LiNbO₂(0001), with [1-11] along [41-50], in 87.2 Å² and 246 atoms; the film is strained by +4.6% and −2.3% in the plane and −0.7% along its normal", "values": {"electron_barrier_eV": 2.17, "hole_barrier_eV": 0.19, "work_of_separation_J_per_m2": 0.54, "shortest_distance_across_A": 2.77, "interface_dipole_eV": 1.99}, "standard_errors": {"electron_barrier_eV": 0.2, "hole_barrier_eV": 0.2, "interface_dipole_eV": 0.2}, "definitions": {"electron_barrier_eV": "The substrate's conduction edge less the Fermi level.", "hole_barrier_eV": "The Fermi level less the substrate's valence edge.", "work_of_separation_J_per_m2": "The energy to part the interface into two relaxed slabs, with the film still strained.", "shortest_distance_across_A": "The shortest distance between an atom of the substrate and one of the film.", "interface_dipole_eV": "How far joining raises the film's levels against the substrate's, from where a common vacuum level puts them.", "standard_errors": "Rough allowances for tied endings, a field in a slab, charge in r²SCAN's bands or a semimetal's gap on the k-mesh. They aren't statistical, and leave out the method's own error."}, "search": ["the learned potential PET-MAD, with D3's dispersion, relaxed 32 placings, and has a work of separation of 0.72 J/m² for this one", "LiNbO₂(0001) is made neutral by a partly filled outer plane, and ends, before relaxing and in 2 cells of its face, in Li, O₂ at 1.3 Å, Nb₂ at 2.6 Å", "Hf₅Te₄ ends, before relaxing and in one cell of its face, in HfTe, Te at 0.8 Å, Hf at 2.1 Å, Hf at 2.5 Å"], "other_endings": [], "bonding": "shortest distance across 2.77 Å (Te–Li, the film's atom first); contacts within 1.17 times their covalent radii and 0.7 Å of both atoms' shortest: Te–Li 5.7 per nm² at 2.77–3.04 Å, Hf–Li 4.6 per nm² at 3.12–3.47 Å", "structure": {"cell_A": [[-7.24, 2.508, 0.0], [-5.792, -10.033, 0.0], [0.0, 0.0, 48.0]], "symbols": "Li O O Nb Nb O O Li Li O O Nb Nb O O Li Li O O Nb Nb O O Li Li O O Nb Nb O O Li Li O O Nb Nb O O Li Li O O Nb Nb O O Li Li O O Nb Nb O O Li Li O O Nb Nb O O Li Li O O Nb Nb O O Li Li O O Nb Nb O O Li Li O O Nb Nb O O Li Li O O Nb Nb O O Li Li O O Nb Nb O O Li Li O O Nb Nb O O Li Li O O Nb Nb O O Li Li O O Nb Nb O O Li Li O O Nb Nb O O Li Li O O Nb Nb O O Li Li O O Nb Nb O O Li Li O O Nb Nb O O Li Li O O Nb Nb O O Li Li O O Nb Nb O O Li Li O O Nb Nb O O Li Li O O Nb Nb O O Li Te Hf Te Hf Hf Hf Te Hf Te Te Hf Te Hf Hf Hf Te Hf Te Te Hf Te Hf Hf Hf Te Hf Te Te Hf Te Hf Hf Hf Te Hf Te Te Hf Te Hf Hf Hf Te Hf Te Te Hf Te Hf Hf Hf Te Hf Te", "substrate_atoms": 192, "positions_from_the_learned_potential_A": [[-10.09, -2.49, 6.6], [-4.31, -4.16, 7.43], [-5.81, -6.7, 7.51], [-5.8, -3.35, 8.76], [-7.23, -5.85, 8.82], [-4.36, -4.19, 10.1], [-5.78, -6.68, 10.13], [-10.14, -2.51, 11.37], [-5.78, -5.01, 11.36], [-5.79, -3.34, 12.64], [-7.24, -5.85, 12.64], [-4.34, -4.18, 13.96], [-5.79, -6.69, 13.96], [-5.79, -3.34, 15.28], [-7.24, -5.85, 15.28], [-2.9, -5.02, 16.55], [-5.79, -5.02, 16.55], [-4.34, -4.18, 17.82], [-5.79, -6.69, 17.82], [-5.79, -3.34, 19.14], [-7.24, -5.85, 19.14], [-4.34, -4.18, 20.47], [-5.79, -6.69, 20.47], [-2.9, -5.02, 21.74], [-5.79, -5.01, 21.74], [-5.79, -3.34, 22.99], [-7.26, -5.86, 22.98], [-4.34, -4.17, 24.32], [-5.8, -6.69, 24.28], [-5.83, -3.34, 25.62], [-7.21, -5.83, 25.6], [-5.76, -4.99, 26.54], [-7.2, -7.5, 6.6], [-8.66, -6.67, 7.43], [-4.36, 0.82, 7.51], [-10.15, -5.86, 8.76], [-5.78, 1.68, 8.82], [-8.7, -6.7, 10.1], [-4.33, 0.84, 10.13], [-7.24, -7.53, 11.37], [-10.12, -7.52, 11.36], [-10.14, -5.85, 12.64], [-5.79, 1.67, 12.64], [-8.69, -6.69, 13.96], [-4.34, 0.84, 13.96], [-10.14, -5.85, 15.28], [-5.79, 1.67, 15.28], [-7.24, -7.52, 16.55], [-10.14, -7.52, 16.55], [-8.69, -6.69, 17.82], [-4.34, 0.84, 17.82], [-10.14, -5.85, 19.14], [-5.79, 1.67, 19.14], [-8.69, -6.69, 20.47], [-4.34, 0.84, 20.47], [-7.25, -7.52, 21.75], [-10.12, -7.52, 21.74], [-10.12, -5.85, 23.01], [-5.8, 1.66, 22.97], [-8.68, -6.68, 24.36], [-4.36, 0.83, 24.3], [-10.18, -5.86, 25.64], [-5.78, 1.69, 25.58], [-10.23, -7.5, 26.65], [-12.99, -7.5, 6.6], [-7.21, -9.18, 7.43], [-2.92, -1.68, 7.51], [-8.7, -8.37, 8.76], [-4.33, -0.83, 8.82], [-7.25, -9.2, 10.1], [-2.88, -1.66, 10.13], [-7.24, 2.5, 11.37], [-2.88, 0.01, 11.36], [-8.69, -8.36, 12.64], [-4.34, -0.84, 12.64], [-7.24, -9.2, 13.96], [-2.9, -1.67, 13.96], [-8.69, -8.36, 15.28], [-4.34, -0.84, 15.28], [0.0, 0.0, 16.55], [-2.9, -0.0, 16.55], [-7.24, -9.2, 17.82], [-2.9, -1.67, 17.82], [-8.69, -8.36, 19.14], [-4.34, -0.84, 19.14], [-7.24, -9.2, 20.47], [-2.9, -1.67, 20.47], [-0.01, 0.0, 21.74], [-2.89, 0.01, 21.74], [-8.68, -8.35, 23.02], [-4.36, -0.84, 22.97], [-7.24, -9.19, 24.34], [-2.91, -1.68, 24.28], [-8.73, -8.38, 25.66], [-4.33, -0.84, 25.58], [-2.94, -0.06, 26.59], [-4.3, -2.49, 6.6], [-5.76, -1.66, 7.43], [-7.26, -4.19, 7.51], [-7.25, -0.84, 8.76], [-8.68, -3.34, 8.82], [-5.8, -1.68, 10.1], [-7.22, -4.17, 10.13], [-4.34, -2.51, 11.37], [-7.23, -2.5, 11.36], [-7.24, -0.84, 12.64], [-8.69, -3.34, 12.64], [-5.79, -1.67, 13.96], [-7.24, -4.18, 13.96], [-7.24, -0.84, 15.28], [-8.69, -3.34, 15.28], [-4.34, -2.51, 16.55], [-7.24, -2.51, 16.55], [-5.79, -1.67, 17.82], [-7.24, -4.18, 17.82], [-7.24, -0.84, 19.14], [-8.69, -3.34, 19.14], [-5.79, -1.67, 20.47], [-7.24, -4.18, 20.47], [-4.35, -2.51, 21.74], [-7.23, -2.5, 21.73], [-7.23, -0.83, 23.0], [-8.7, -3.36, 22.97], [-5.79, -1.67, 24.33], [-7.25, -4.19, 24.28], [-7.28, -0.86, 25.64], [-8.67, -3.33, 25.57], [-7.33, -2.56, 26.66], [-8.64, -4.99, 6.6], [-10.11, -4.16, 7.43], [-11.6, -6.7, 7.51], [-4.35, -5.86, 8.76], [-5.78, -8.36, 8.82], [-10.15, -4.19, 10.1], [-11.57, -6.68, 10.13], [-8.69, -5.02, 11.37], [-11.57, -5.01, 11.36], [-4.34, -5.85, 12.64], [-5.79, -8.36, 12.64], [-10.14, -4.18, 13.96], [-11.58, -6.69, 13.96], [-4.34, -5.85, 15.28], [-5.79, -8.36, 15.28], [-8.69, -5.02, 16.55], [-4.34, -7.52, 16.55], [-10.14, -4.18, 17.82], [-11.58, -6.69, 17.82], [-4.34, -5.85, 19.14], [-5.79, -8.36, 19.14], [-10.14, -4.18, 20.47], [-11.58, -6.69, 20.47], [-8.69, -5.03, 21.74], [-11.57, -5.01, 21.73], [-4.34, -5.85, 22.99], [-5.81, -8.37, 22.97], [-10.13, -4.18, 24.33], [-11.6, -6.69, 24.28], [-4.37, -5.87, 25.61], [-5.76, -8.34, 25.56], [-4.36, -7.5, 26.7], [-5.75, 0.02, 6.6], [-7.21, 0.85, 7.43], [-8.71, -1.68, 7.51], [-1.46, -0.84, 8.76], [-2.88, -3.34, 8.82], [-7.25, 0.83, 10.1], [-8.67, -1.66, 10.13], [-5.79, -0.01, 11.37], [-8.68, 0.01, 11.36], [-1.45, -0.84, 12.64], [-2.9, -3.34, 12.64], [-7.24, 0.84, 13.96], [-8.69, -1.67, 13.96], [-1.45, -0.84, 15.28], [-2.9, -3.34, 15.28], [-5.79, 0.0, 16.55], [-8.69, 0.0, 16.55], [-7.24, 0.84, 17.82], [-8.69, -1.67, 17.82], [-1.45, -0.84, 19.14], [-2.9, -3.34, 19.14], [-7.24, 0.84, 20.47], [-8.69, -1.67, 20.47], [-5.8, 0.01, 21.74], [-8.68, 0.0, 21.74], [-1.44, -0.83, 23.0], [-2.91, -3.35, 22.96], [-7.24, 0.84, 24.33], [-8.7, -1.68, 24.28], [-1.48, -0.86, 25.61], [-2.87, -3.33, 25.57], [-8.7, -0.03, 26.63], [-10.14, -7.97, 41.4], [-7.37, -7.39, 40.95], [-4.59, -6.83, 40.64], [-9.78, -5.91, 39.31], [-8.7, -8.85, 38.8], [-5.69, -8.44, 38.42], [-10.85, -7.52, 37.12], [-8.11, -6.97, 36.46], [-5.29, -6.43, 36.32], [-9.24, -6.26, 33.88], [-6.41, -5.72, 33.75], [-5.58, -8.49, 33.11], [-10.76, -7.59, 31.77], [-7.72, -7.15, 31.42], [-4.72, -6.77, 30.9], [-9.96, -5.86, 29.51], [-9.06, -8.63, 29.35], [-6.33, -8.07, 28.8], [-8.21, -4.63, 41.4], [-5.44, -4.05, 40.95], [-2.66, -3.48, 40.64], [-7.85, -2.57, 39.31], [-6.77, -5.51, 38.8], [-3.76, -5.09, 38.42], [-8.92, -4.17, 37.12], [-6.18, -3.62, 36.46], [-3.36, -3.09, 36.32], [-7.3, -2.91, 33.88], [-4.48, -2.38, 33.75], [-3.66, -5.16, 33.1], [-8.82, -4.22, 31.74], [-5.81, -3.82, 31.39], [-2.78, -3.48, 30.92], [-7.99, -2.51, 29.47], [-7.19, -5.33, 29.25], [-4.38, -4.71, 28.83], [-6.28, -1.28, 41.4], [-3.51, -0.71, 40.95], [-0.73, -0.14, 40.64], [-5.92, 0.78, 39.31], [-4.84, -2.16, 38.8], [-1.83, -1.75, 38.42], [-6.99, -0.83, 37.12], [-4.25, -0.28, 36.46], [-1.42, 0.26, 36.32], [-5.37, 0.43, 33.88], [-8.34, -9.07, 33.75], [-1.72, -1.83, 33.09], [-6.9, -0.93, 31.74], [-3.89, -0.52, 31.42], [-0.83, -0.06, 30.94], [-6.06, 0.86, 29.52], [-5.2, -1.9, 29.22], [-2.41, -1.38, 28.91]], "relaxed_positions_A": [[-10.09, -2.49, 6.6], [-4.31, -4.16, 7.43], [-5.81, -6.7, 7.51], [-5.8, -3.35, 8.76], [-7.23, -5.85, 8.82], [-4.36, -4.19, 10.1], [-5.78, -6.68, 10.13], [-10.14, -2.51, 11.37], [-5.78, -5.01, 11.36], [-5.79, -3.34, 12.64], [-7.24, -5.85, 12.64], [-4.34, -4.18, 13.96], [-5.79, -6.69, 13.96], [-5.79, -3.34, 15.28], [-7.24, -5.85, 15.28], [-2.9, -5.02, 16.55], [-5.79, -5.02, 16.55], [-4.34, -4.18, 17.82], [-5.79, -6.69, 17.82], [-5.79, -3.34, 19.14], [-7.24, -5.85, 19.14], [-4.34, -4.18, 20.47], [-5.79, -6.69, 20.47], [-2.91, -5.02, 21.73], [-5.79, -5.01, 21.73], [-5.79, -3.34, 23.01], [-7.26, -5.86, 23.0], [-4.34, -4.17, 24.34], [-5.81, -6.69, 24.3], [-5.84, -3.35, 25.64], [-7.21, -5.82, 25.61], [-5.76, -5.0, 26.56], [-7.2, -7.5, 6.6], [-8.66, -6.67, 7.43], [-4.36, 0.82, 7.51], [-10.15, -5.86, 8.76], [-5.78, 1.68, 8.82], [-8.7, -6.7, 10.1], [-4.33, 0.84, 10.13], [-7.24, -7.53, 11.37], [-10.12, -7.52, 11.36], [-10.14, -5.85, 12.64], [-5.79, 1.67, 12.64], [-8.69, -6.69, 13.96], [-4.34, 0.84, 13.96], [-10.14, -5.85, 15.28], [-5.79, 1.67, 15.28], [-7.24, -7.52, 16.55], [-10.14, -7.52, 16.55], [-8.69, -6.69, 17.82], [-4.34, 0.84, 17.82], [-10.14, -5.85, 19.14], [-5.79, 1.67, 19.14], [-8.69, -6.69, 20.47], [-4.34, 0.84, 20.47], [-7.25, -7.53, 21.74], [-10.13, -7.52, 21.74], [-10.13, -5.85, 23.02], [-5.81, 1.67, 22.99], [-8.69, -6.68, 24.37], [-4.36, 0.83, 24.31], [-10.19, -5.86, 25.66], [-5.78, 1.69, 25.58], [-10.23, -7.51, 26.64], [-12.99, -7.5, 6.6], [-7.21, -9.18, 7.43], [-2.92, -1.68, 7.51], [-8.7, -8.37, 8.76], [-4.33, -0.83, 8.82], [-7.25, -9.2, 10.1], [-2.88, -1.66, 10.13], [-7.24, 2.5, 11.37], [-2.88, 0.01, 11.36], [-8.69, -8.36, 12.64], [-4.34, -0.84, 12.64], [-7.24, -9.2, 13.96], [-2.9, -1.67, 13.96], [-8.69, -8.36, 15.28], [-4.34, -0.84, 15.28], [0.0, 0.0, 16.55], [-2.9, 0.0, 16.55], [-7.24, -9.2, 17.82], [-2.9, -1.67, 17.82], [-8.69, -8.36, 19.14], [-4.34, -0.84, 19.14], [-7.24, -9.2, 20.47], [-2.9, -1.67, 20.47], [-0.01, -0.0, 21.74], [-2.89, 0.01, 21.74], [-8.69, -8.35, 23.03], [-4.36, -0.84, 22.99], [-7.24, -9.19, 24.36], [-2.91, -1.68, 24.29], [-8.75, -8.38, 25.68], [-4.33, -0.83, 25.59], [-2.93, -0.06, 26.59], [-4.3, -2.49, 6.6], [-5.76, -1.66, 7.43], [-7.26, -4.19, 7.51], [-7.25, -0.84, 8.76], [-8.68, -3.34, 8.82], [-5.8, -1.68, 10.1], [-7.22, -4.17, 10.13], [-4.34, -2.51, 11.37], [-7.23, -2.5, 11.36], [-7.24, -0.84, 12.64], [-8.69, -3.34, 12.64], [-5.79, -1.67, 13.96], [-7.24, -4.18, 13.96], [-7.24, -0.84, 15.28], [-8.69, -3.34, 15.28], [-4.34, -2.51, 16.55], [-7.24, -2.51, 16.55], [-5.79, -1.67, 17.82], [-7.24, -4.18, 17.82], [-7.24, -0.84, 19.14], [-8.69, -3.34, 19.14], [-5.79, -1.67, 20.47], [-7.24, -4.18, 20.47], [-4.36, -2.51, 21.73], [-7.23, -2.5, 21.73], [-7.24, -0.83, 23.01], [-8.7, -3.35, 22.99], [-5.79, -1.67, 24.34], [-7.26, -4.19, 24.3], [-7.29, -0.86, 25.65], [-8.67, -3.33, 25.58], [-7.32, -2.55, 26.64], [-8.64, -4.99, 6.6], [-10.11, -4.16, 7.43], [-11.6, -6.7, 7.51], [-4.35, -5.86, 8.76], [-5.78, -8.36, 8.82], [-10.15, -4.19, 10.1], [-11.57, -6.68, 10.13], [-8.69, -5.02, 11.37], [-11.57, -5.01, 11.36], [-4.34, -5.85, 12.64], [-5.79, -8.36, 12.64], [-10.14, -4.18, 13.96], [-11.58, -6.69, 13.96], [-4.34, -5.85, 15.28], [-5.79, -8.36, 15.28], [-8.69, -5.02, 16.55], [-4.34, -7.52, 16.55], [-10.14, -4.18, 17.82], [-11.58, -6.69, 17.82], [-4.34, -5.85, 19.14], [-5.79, -8.36, 19.14], [-10.14, -4.18, 20.47], [-11.58, -6.69, 20.47], [-8.7, -5.02, 21.74], [-11.58, -5.01, 21.73], [-4.34, -5.85, 23.01], [-5.81, -8.36, 22.99], [-10.14, -4.18, 24.34], [-11.6, -6.69, 24.3], [-4.38, -5.88, 25.63], [-5.76, -8.34, 25.58], [-4.37, -7.51, 26.68], [-5.75, 0.02, 6.6], [-7.21, 0.85, 7.43], [-8.71, -1.68, 7.51], [-1.46, -0.84, 8.76], [-2.88, -3.34, 8.82], [-7.25, 0.83, 10.1], [-8.67, -1.66, 10.13], [-5.79, -0.01, 11.37], [-8.68, 0.01, 11.36], [-1.45, -0.84, 12.64], [-2.9, -3.34, 12.64], [-7.24, 0.84, 13.96], [-8.69, -1.67, 13.96], [-1.45, -0.84, 15.28], [-2.9, -3.34, 15.28], [-5.79, 0.0, 16.55], [-8.69, 0.0, 16.55], [-7.24, 0.84, 17.82], [-8.69, -1.67, 17.82], [-1.45, -0.84, 19.14], [-2.9, -3.34, 19.14], [-7.24, 0.84, 20.47], [-8.69, -1.67, 20.47], [-5.8, 0.0, 21.74], [-8.68, 0.01, 21.73], [-1.45, -0.82, 23.01], [-2.91, -3.35, 22.98], [-7.24, 0.84, 24.34], [-8.7, -1.68, 24.29], [-1.48, -0.86, 25.63], [-2.87, -3.33, 25.58], [-8.71, -0.02, 26.63], [-10.14, -7.96, 41.49], [-7.37, -7.38, 41.04], [-4.59, -6.82, 40.73], [-9.78, -5.9, 39.4], [-8.7, -8.84, 38.89], [-5.69, -8.43, 38.51], [-10.85, -7.5, 37.21], [-8.11, -6.95, 36.55], [-5.28, -6.42, 36.41], [-9.23, -6.25, 33.97], [-6.41, -5.71, 33.84], [-5.58, -8.5, 33.18], [-10.76, -7.55, 31.87], [-7.72, -7.15, 31.51], [-4.67, -6.81, 31.0], [-9.91, -5.87, 29.64], [-9.02, -8.65, 29.43], [-6.28, -8.09, 28.89], [-8.21, -4.62, 41.49], [-5.44, -4.04, 41.04], [-2.66, -3.47, 40.73], [-7.85, -2.55, 39.4], [-6.77, -5.5, 38.89], [-3.76, -5.08, 38.51], [-8.92, -4.16, 37.21], [-6.18, -3.61, 36.55], [-3.35, -3.08, 36.41], [-7.3, -2.9, 33.97], [-4.48, -2.37, 33.84], [-3.67, -5.17, 33.18], [-8.82, -4.2, 31.84], [-5.81, -3.81, 31.48], [-2.73, -3.51, 31.02], [-7.94, -2.51, 29.62], [-7.16, -5.36, 29.33], [-4.36, -4.71, 28.94], [-6.27, -1.27, 41.49], [-3.51, -0.7, 41.04], [-0.73, -0.13, 40.73], [-5.92, 0.79, 39.4], [-4.84, -2.15, 38.89], [-1.83, -1.74, 38.51], [-6.99, -0.82, 37.21], [-4.25, -0.27, 36.55], [-1.42, 0.27, 36.41], [-5.37, 0.44, 33.97], [-8.34, -9.06, 33.84], [-1.73, -1.83, 33.16], [-6.9, -0.88, 31.84], [-3.89, -0.52, 31.51], [-0.79, -0.1, 31.02], [-6.01, 0.86, 29.65], [-5.17, -1.9, 29.29], [-2.37, -1.4, 29.0]], "largest_force_eV_per_A": 0.028}, "notes_on_the_results": {"warnings": ["Alone, the slab of LiNbO₂ has states deep in its gap, as a face that isn't fully reconstructed does. Its bare levels, the dipole and the work may therefore be far from a real surface's, and so may the line-up where the crystals hardly bond.", "The Fermi level has reached r²SCAN's own valence band, whose carriers hold it back, so the barriers are less sure. The edges are read just behind the relaxed atoms."]}, "run_times": ["structure search with the learned potential PET-MAD and D3 (246 atoms): 406 s on 16 vCPUs (AMD EPYC).", "r²SCAN+rVV10 potentials and edges of a bulk crystal in our DFT code (8 atoms): 8 s on 16 vCPUs (AMD EPYC).", "HSE06 band edges of a bulk crystal in our DFT code (8 atoms): 5 s on 16 vCPUs (AMD EPYC).", "r²SCAN+rVV10 relaxation of a slab in our DFT code, 2 runs (54 to 246 atoms): 89 to 1,295 s each on 16 vCPUs (AMD EPYC, Intel Xeon).", "r²SCAN+rVV10 single point of a slab in our DFT code (246 atoms): 782 s on 60 vCPUs (Intel Xeon).", "r²SCAN+rVV10 relaxation of a slab in our DFT code (192 atoms): 359 s on 16 vCPUs (AMD EPYC).", "r²SCAN+rVV10 single point of a slab in our DFT code (192 atoms): 1,683 s on 16 vCPUs (Intel Xeon).", "r²SCAN+rVV10 single point of a slab in our DFT code (54 atoms): 149 s on 16 vCPUs (Intel Xeon)."]}